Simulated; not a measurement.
{"formula": "Mn5B2As", "space_group": "I4/mcm", "property": "magnetic ground state among collinear orders", "method": {"name": "r²SCAN", "program": "dft", "known_error": "On metals of V to Ni other than oxides and halides in our tests, it told rightly whether a magnet has a net moment or is an antiferromagnet in 82 of 96, made strong magnets' net moments 14% too large on average, and gave moments to 13 of 22 that have no magnetic order. Its competing phases and elements may have used any of our builds. Put on one zero, their energies agreed within 0.13 meV per atom in nine of ten, but about one magnetic run in fifty ended in another state."}, "notes": ["The moments are spins alone, and a site's is that within a sphere whose radius is about 0.4 of its atom's shortest bond.", "A label such as Mn1 counts that element's sites, in the structure's order.", "The polarisation is averaged over about 0.1 eV.", "Moments that are too large can reverse the polarisation's sign, as they do in iron.", "In our tests r²SCAN made most magnetic metals' net moments too large, a few by over half. A weak moment can be several times too large, and even a large one may not be real."], "caution": "Some of these results are doubtful; see the notes after them.", "values": {"magnetic_order": "ferromagnetic", "kind_of_order_is_decided_in_this_method": true, "net_moment_μB_per_formula_unit": 11.11, "magnetisation_T": 1.52, "site_moments_μB": {"Mn1": 0.89, "Mn2": 2.6, "B": -0.17, "As": -0.11}, "spin_polarisation_at_fermi_level_percent": 30, "list_of_orders": [{"order": "parallel spins", "energy_meV_per_magnetic_atom": 0}, {"order": "spins opposed in none of the Mn1–Mn2 pairs at 2.53 Å, all of the Mn2–Mn2 pairs at 2.83 Å and none at 2.95 Å", "energy_meV_per_magnetic_atom": 36}, {"order": "spins opposed in half of the Mn1–Mn2 pairs at 2.53 Å, none of the Mn2–Mn2 pairs at 2.83 Å and none at 2.95 Å", "energy_meV_per_magnetic_atom": 37}, {"order": "spins opposed in all of the Mn1–Mn2 pairs at 2.53 Å, none of the Mn2–Mn2 pairs at 2.83 Å and none at 2.95 Å", "energy_meV_per_magnetic_atom": 80}]}, "structure": {"cell": {"a": 5.628, "c": 10.756}, "sites": [["Mn", "4c", 0, 0, 0], ["Mn", "16l", 0.1703, 0.6703, 0.1324], ["B", "8h", 0.3816, 0.8816, 0], ["As", "4a", 0, 0, 0.25]], "relaxed_in": "r²SCAN", "starting_structure": "a guess, made by putting other elements into another crystal's structure, and relaxing or resizing it with learned potentials"}, "ground_state": {"method": "r²SCAN", "program": "dft", "energy_above_hull_meV_per_atom": 79}, "notes_on_the_results": {"notes": ["By their coarse meshes of k-points, the list's energies can be several meV off.", "This is the lowest state found from 20 collinear starts. The list's distances and energies, per Mn, are from rougher runs with fewer k-points, on the structure relaxed from parallel spins. With the two compared states relaxed and with the full k-points, the best other state (spins opposed in none of the Mn2–Mn2 pairs at 2.83 Å and all at 2.95 Å) lies 15.4 meV per Mn higher. The list leaves out further states, from +47 up.", "The best other state, which lay at +47 meV per Mn in the rougher runs, has relaxed into a structure that differs from the ground state's by a strain of up to 6.5% and shifts of up to 0.07 Å. A start with parallel spins that is relaxed from there reaches no clearly lower form."]}}